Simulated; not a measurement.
{"material": "Fm-3m TaC(100) on R3m Ga₃PO₇(11-20)", "family": "metals on semiconductors and insulators", "design": {"substrate": "Ga3PO7", "film": "TaC", "fit": 1}, "method": "One abrupt interface between two stoichiometric slabs in vacuum, at 0 K, with the film strained to the substrate. Indices are on the axes of each space group's standard setting. Each crystal was relaxed beforehand in r²SCAN+rVV10 in VASP. The learned potential PET-MAD ranked its faces and endings, and with D3 chose the arrangement, and but for magnetic metals and some other magnets set the film's thinning and inner displacements and each slab's far face, which DFT holds as they are. r²SCAN+rVV10 in our DFT code (PAW, 480 eV, dipole correction) relaxed up to 6 Å on each side of the interface, and the same atoms of each slab alone, for up to three pairs of endings. The values are those of the pair with the highest work of separation less the cost of its two cuts, which is the potential's less what the bare slabs gain in DFT. That pair's bare substrate is then looked up in a table, made once beforehand, of the slabs that this library's calculations relaxed for the same cut of that face. The lowest in the same cell and on the same k-mesh is taken, unless one on another mesh, or in a smaller cell that tiles this one, is clearly lower. Any with more paired anions is passed over. The table's slab is run as it stands, in this cell and on this k-mesh, and here it's 0.24 J/m² lower than the search's own. So the work of separation, the substrate's bare levels and the dipole are that slab's. The bare film is the search's own, and may not be its lowest. The field that carries the joined cell's band edges to the interface is still fitted with the search's own slab. Band edges are those of the unstrained bulk crystals in HSE06, plus any spin–orbit shift, lined up by the atoms' potentials in each slab's middle, and followed to the interface along any field there. The spin–orbit shifts of Ga₃PO₇ are from r²SCAN in VASP.", "check_against_measurements": {"summary": "The barriers were compared with published measurements on 249 pairs, whatever face was measured and with a pair's two barriers related by its measured gap, and were 0.45 eV off for electrons and 0.53 for holes (root mean square), with the largest misses on wide gaps. Their differences between two substrates under one metal beat predicting none, though for electrons only narrowly without the gaps of over 5 eV, but those between two metals on one substrate didn't: they were 0.44 eV off against 0.38, though 70% of those measured at 0.2 eV or more had the right sign. The works were compared with those of 62 pairs, mostly from liquid drops on ceramics or glass and then raised by 28% (the median by which the solid metals' calculated surface energies exceed their liquids' measured surface tensions), and were 0.76 J/m² too high on average, most of all on nitrides, SiC and diamond, and their differences were worse than predicting none (1.04 against 0.54 J/m²). The dipole is unchecked. Where two metals' barriers were calculated to differ by 0.65 eV or more, the measured difference was typically a third of that, so a ranking of metals is the calculation's, and may not hold in real contacts. The 25 electron barriers that were calculated at 0.6 eV or less, with 1.5 eV or more for holes, were 0.5 eV too low on average. About a fifth of the library was added after this comparison: most of its magnets, ordered alloys and semimetals, every crystal of over 24 atoms, and those with Pr, Nd or a noble gas. Eleven electron barriers with those metals, seven of them Cr's, were then 0.77 eV off, or 0.43 without Cr on BN, which was 2.2 eV too low. Three more were stopped unfinished.", "properties": {"electron barrier": {"bar": "missed, with an error in a change of substrate of 0.63 eV, against a bar of 0.40 and 1.31 for predicting no change", "least_change_taken_as_resolved": "0.65 eV"}, "hole barrier": {"bar": "missed, with an error in a change of substrate of 0.80 eV, against a bar of 0.40 and 1.71 for predicting no change", "least_change_taken_as_resolved": "0.8 eV"}}, "failed": {"a barrier's change between two metals on one substrate": "an error of 0.44 eV, against a bar of 0.40 and 0.38 for predicting no change", "work of separation": "an error in a change of 1.04 J/m², against a bar of 0.45 and 0.54 for predicting no change"}}, "known_limit": "Against measurements of liquid metals on crystals with a gap, this method's works of separation did worse than predicting no change. They are those of ideal, clean faces, and can be many times the measured ones, above all on diamond, SiC and nitrides.", "warnings": ["Nothing tests how far the two crystals would react in time, or whether this interface could be grown. Other faces, endings or oxygen contents can give very different values."], "caution": "Some of these results are doubtful; see the notes after them.", "substrate": {"formula": "Ga3PO7", "space_group": "R3m", "lattice_lengths_A": [7.89, 7.89, 6.735], "face": "(11-20)", "cells_in_the_ending": 1, "outer_planes_before_relaxing": "GaO₂, GaPO₃ at 1.5 Å, GaO₂ at 3.0 Å", "on_the_relaxed_bare_face": "each element's outermost atom lies at a depth of 0.0 Å for O, 0.4 Å for Ga and 1.7 Å for P", "hse06_gap_eV": 5.47, "r2scan_rvv10_gap_without_spin_orbit_coupling_eV": 4.2, "spin_orbit_coupling_included": true, "bare_ionisation_energy_eV": 8.56, "bare_electron_affinity_eV": 3.09}, "film": {"formula": "TaC", "space_group": "Fm-3m", "lattice_lengths_A": [4.455, 4.455, 4.455], "face": "(100)", "cells_in_the_ending": 1, "outer_planes_before_relaxing": "TaC, TaC at 2.2 Å", "on_the_relaxed_bare_face": "each element's outermost atom lies at a depth of 0.0 Å for C and 0.2 Å for Ta", "note": "The lattice lengths are the unstrained crystal's, and the bare levels the strained film's.", "bare_work_function_eV": 3.69}, "fit": "6 cells of TaC(100) on 2 of Ga₃PO₇(11-20), with [01-1] along [1-102], in 61.4 Å² and 182 atoms; the film is strained by +2.2% and +0.8% in the plane and −0.2% along its normal", "values": {"electron_barrier_eV": 1.53, "hole_barrier_eV": 3.94, "work_of_separation_J_per_m2": 1.75, "shortest_distance_across_A": 2.02, "interface_dipole_eV": -0.93}, "standard_errors": {}, "definitions": {"electron_barrier_eV": "The substrate's conduction edge less the Fermi level.", "hole_barrier_eV": "The Fermi level less the substrate's valence edge.", "work_of_separation_J_per_m2": "The energy to part the interface into two relaxed slabs, with the film still strained.", "shortest_distance_across_A": "The shortest distance between an atom of the substrate and one of the film.", "interface_dipole_eV": "How far joining raises the film's levels against the substrate's, from where a common vacuum level puts them."}, "search": ["the learned potential PET-MAD, with D3's dispersion, relaxed 32 placings of 2 pairs of endings, and has a work of separation of 1.97 J/m² for this one, against its own bare slabs", "Ga₃PO₇ ends, before relaxing and in one cell of its face, in GaO₂, GaPO₃ at 1.5 Å, GaO₂ at 3.0 Å", "TaC ends, before relaxing and in one cell of its face, in TaC, TaC at 2.2 Å"], "other_endings": ["with Ga₃PO₇ ending in Ga, O₂ at 1.0 Å, GaPO₃ at 2.4 Å, the search's own cells rank 0.26 J/m² behind in the same DFT, and that pair was taken no further"], "bonding": "shortest distance across 2.02 Å (C–Ga, the film's atom first); contacts within 1.17 times their covalent radii and 0.7 Å of both atoms' shortest: C–Ga 1.6 per nm² at 2.02 Å, Ta–O 6.5 per nm² at 2.08–2.16 Å, Ta–Ga 1.6 per nm² at 2.53 Å", "structure": {"cell_A": [[-2.101, 6.041, 0.0], [-8.056, -6.041, 0.0], [0.0, 0.0, 46.08]], "symbols": "Ga O O Ga P O O O O O Ga Ga O O Ga P O O O O O Ga Ga O O Ga P O O O O O Ga Ga O O Ga P O O O O O Ga Ga O O Ga P O O O O O Ga Ga O O Ga P O O O O O Ga Ga O O Ga P O O O O O Ga Ga O O Ga P O O O O O Ga Ga O O Ga P O O O O O Ga Ga O O Ga P O O O O O Ga Ta C Ta C Ta C Ta C Ta C Ta C Ta C Ta C Ta C Ta C Ta C Ta C Ta C Ta C Ta C Ta C Ta C Ta C Ta C Ta C Ta C Ta C Ta C Ta C Ta C Ta C Ta C Ta C Ta C Ta C Ta C Ta C Ta C Ta C Ta C Ta C", "substrate_atoms": 110, "positions_from_the_learned_potential_A": [[-1.0, 0.81, 7.47], [-4.81, -0.45, 7.0], [-2.55, 2.17, 7.32], [-3.58, -0.84, 8.33], [-3.65, 2.62, 8.33], [-4.73, 1.51, 8.62], [-2.02, 0.14, 8.84], [-4.5, 3.77, 7.76], [-3.07, 2.86, 9.72], [-4.51, -0.97, 10.01], [-0.76, 0.37, 10.23], [-1.86, 3.46, 11.0], [-5.7, 2.02, 11.09], [-1.9, -0.54, 11.36], [-4.53, 2.24, 12.56], [-2.81, -0.54, 12.56], [-3.5, -1.95, 12.56], [-2.91, 3.16, 12.56], [-3.94, 0.46, 12.56], [-1.97, -0.5, 13.83], [-5.66, 2.01, 14.06], [-1.84, 3.42, 14.1], [-0.79, 0.4, 14.97], [-4.61, -1.01, 15.01], [-3.02, 2.52, 15.24], [-3.48, -0.78, 16.51], [-3.86, 2.48, 16.51], [-4.55, 1.07, 16.51], [-1.86, 0.14, 16.51], [-4.99, 3.49, 16.51], [-3.02, 2.52, 17.77], [-4.61, -1.01, 18.01], [-0.79, 0.4, 18.05], [-1.84, 3.42, 18.92], [-5.66, 2.01, 18.96], [-1.97, -0.5, 19.19], [-4.53, 2.24, 20.45], [-2.81, -0.54, 20.45], [-3.5, -1.95, 20.45], [-2.91, 3.16, 20.45], [-3.94, 0.46, 20.45], [-1.94, -0.47, 21.71], [-5.73, 2.0, 21.83], [-1.88, 3.3, 22.03], [-0.59, 0.3, 22.74], [-4.7, -0.81, 22.84], [-2.88, 2.59, 23.56], [-3.39, -0.54, 24.15], [-4.17, 2.78, 24.35], [-4.93, 1.41, 24.29], [-1.69, 0.15, 24.23], [-5.08, 3.77, 23.66], [-4.12, 3.12, 25.82], [-3.96, -0.24, 25.88], [-0.63, 0.31, 25.73], [-6.08, 0.81, 7.47], [-9.89, -0.45, 7.0], [-5.53, -3.87, 7.32], [-8.66, -0.84, 8.33], [-6.62, -3.42, 8.33], [-7.71, -4.53, 8.62], [-7.09, 0.14, 8.84], [-7.48, -2.27, 7.76], [-6.05, -3.18, 9.72], [-9.59, -0.97, 10.01], [-5.84, 0.37, 10.23], [-4.84, -2.58, 11.0], [-8.68, -4.02, 11.09], [-6.98, -0.54, 11.36], [-7.51, -3.8, 12.56], [-7.88, -0.54, 12.56], [-8.58, -1.95, 12.56], [-5.89, -2.88, 12.56], [-9.01, 0.46, 12.56], [-7.05, -0.5, 13.83], [-8.64, -4.03, 14.06], [-4.82, -2.62, 14.1], [-5.87, 0.4, 14.97], [-9.69, -1.01, 15.01], [-6.0, -3.52, 15.24], [-8.56, -0.78, 16.51], [-6.83, -3.56, 16.51], [-7.53, -4.97, 16.51], [-6.94, 0.14, 16.51], [-7.96, -2.56, 16.51], [-6.0, -3.52, 17.77], [-9.69, -1.01, 18.01], [-5.87, 0.4, 18.05], [-4.82, -2.62, 18.92], [-8.64, -4.03, 18.96], [-7.05, -0.5, 19.19], [-7.51, -3.8, 20.45], [-7.88, -0.54, 20.45], [-8.58, -1.95, 20.45], [-5.89, -2.88, 20.45], [-9.01, 0.46, 20.45], [-7.11, -0.53, 21.76], [-8.57, -4.04, 22.0], [-4.77, -2.53, 21.99], [-6.03, 0.49, 22.83], [-9.58, -1.16, 22.93], [-5.68, -3.61, 23.29], [-8.47, -1.1, 24.46], [-6.54, -3.77, 24.54], [-7.25, -5.17, 24.38], [-6.84, -0.16, 24.51], [-7.68, -2.78, 24.62], [-5.66, -3.8, 25.79], [-1.63, 4.67, 25.86], [-5.73, 0.56, 25.82], [-1.57, -0.9, 38.87], [-0.58, 1.11, 39.08], [-1.63, 4.13, 36.75], [-1.57, -0.9, 36.82], [-1.57, -0.9, 34.58], [-4.67, 3.13, 34.58], [-1.65, 4.14, 32.36], [-1.58, -0.9, 32.38], [-1.58, -0.92, 30.17], [-1.63, 4.15, 30.11], [-1.58, 4.2, 27.82], [-1.57, -0.89, 27.91], [-2.62, 2.12, 38.87], [-1.63, 4.13, 39.08], [-0.58, 1.11, 36.75], [-2.63, 2.12, 36.82], [-2.63, 2.12, 34.58], [-3.62, 0.11, 34.58], [-0.58, 1.11, 32.38], [-2.62, 2.12, 32.38], [-2.64, 2.14, 30.17], [-0.61, 1.1, 30.2], [-0.63, 1.22, 28.08], [-2.59, 2.12, 27.92], [-4.61, -1.9, 38.87], [-3.61, 0.11, 39.08], [-4.67, 3.13, 36.75], [-4.61, -1.91, 36.82], [-4.61, -1.91, 34.58], [-5.6, -3.92, 34.58], [-4.66, 3.12, 32.34], [-4.61, -1.91, 32.38], [-4.53, -1.96, 30.18], [-4.64, 3.12, 30.09], [-4.53, 3.12, 27.89], [-4.62, -1.93, 27.95], [-5.66, 1.12, 38.87], [-4.67, 3.13, 39.08], [-3.62, 0.11, 36.75], [-5.66, 1.11, 36.82], [-5.66, 1.11, 34.58], [-6.65, -0.9, 34.58], [-3.62, 0.1, 32.33], [-5.66, 1.11, 32.34], [-5.65, 1.16, 30.12], [-3.64, 0.11, 30.1], [-3.56, -0.02, 27.92], [-5.69, 1.11, 27.74], [-7.64, -2.91, 38.87], [-6.65, -0.9, 39.08], [-5.6, -3.92, 36.75], [-7.65, -2.91, 36.82], [-7.65, -2.91, 34.58], [-0.58, 1.11, 34.58], [-5.6, -3.91, 32.34], [-7.66, -2.91, 32.39], [-7.66, -2.94, 30.21], [-5.6, -3.91, 30.11], [-5.68, -3.83, 27.94], [-7.66, -2.86, 27.88], [-8.69, 0.11, 38.87], [-5.6, -3.92, 39.08], [-6.65, -0.9, 36.75], [-8.7, 0.11, 36.82], [-8.7, 0.11, 34.58], [-1.63, 4.13, 34.58], [-6.64, -0.91, 32.36], [-8.69, 0.11, 32.39], [-8.76, 0.15, 30.2], [-6.65, -0.89, 30.17], [-6.72, -0.92, 28.16], [-8.65, 0.15, 27.97]], "relaxed_positions_A": [[-1.0, 0.81, 7.47], [-4.81, -0.45, 7.0], [-2.55, 2.17, 7.32], [-3.58, -0.84, 8.33], [-3.65, 2.62, 8.33], [-4.73, 1.51, 8.62], [-2.02, 0.14, 8.84], [-4.5, 3.77, 7.76], [-3.07, 2.86, 9.72], [-4.51, -0.97, 10.01], [-0.76, 0.37, 10.23], [-1.86, 3.46, 11.0], [-5.7, 2.02, 11.09], [-1.9, -0.54, 11.36], [-4.53, 2.24, 12.56], [-2.81, -0.54, 12.56], [-3.5, -1.95, 12.56], [-2.91, 3.16, 12.56], [-3.94, 0.46, 12.56], [-1.97, -0.5, 13.83], [-5.66, 2.01, 14.06], [-1.84, 3.42, 14.1], [-0.79, 0.4, 14.97], [-4.61, -1.01, 15.01], [-3.02, 2.52, 15.24], [-3.48, -0.78, 16.51], [-3.86, 2.48, 16.51], [-4.55, 1.07, 16.51], [-1.86, 0.14, 16.51], [-4.99, 3.49, 16.51], [-3.02, 2.52, 17.77], [-4.61, -1.01, 18.01], [-0.79, 0.4, 18.05], [-1.84, 3.42, 18.92], [-5.66, 2.01, 18.96], [-1.97, -0.5, 19.19], [-4.53, 2.24, 20.45], [-2.81, -0.54, 20.45], [-3.5, -1.95, 20.45], [-2.91, 3.16, 20.45], [-3.94, 0.46, 20.45], [-1.93, -0.48, 21.69], [-5.74, 1.98, 21.81], [-1.89, 3.28, 22.05], [-0.58, 0.3, 22.75], [-4.71, -0.8, 22.83], [-2.92, 2.58, 23.54], [-3.41, -0.56, 24.15], [-4.2, 2.78, 24.34], [-4.96, 1.41, 24.29], [-1.71, 0.12, 24.21], [-5.1, 3.76, 23.61], [-4.14, 3.16, 25.8], [-3.98, -0.26, 25.87], [-0.64, 0.29, 25.72], [-6.08, 0.81, 7.47], [-9.89, -0.45, 7.0], [-5.53, -3.87, 7.32], [-8.66, -0.84, 8.33], [-6.62, -3.42, 8.33], [-7.71, -4.53, 8.62], [-7.09, 0.14, 8.84], [-7.48, -2.27, 7.76], [-6.05, -3.18, 9.72], [-9.59, -0.97, 10.01], [-5.84, 0.37, 10.23], [-4.84, -2.58, 11.0], [-8.68, -4.02, 11.09], [-6.98, -0.54, 11.36], [-7.51, -3.8, 12.56], [-7.88, -0.54, 12.56], [-8.58, -1.95, 12.56], [-5.89, -2.88, 12.56], [-9.01, 0.46, 12.56], [-7.05, -0.5, 13.83], [-8.64, -4.03, 14.06], [-4.82, -2.62, 14.1], [-5.87, 0.4, 14.97], [-9.69, -1.01, 15.01], [-6.0, -3.52, 15.24], [-8.56, -0.78, 16.51], [-6.83, -3.56, 16.51], [-7.53, -4.97, 16.51], [-6.94, 0.14, 16.51], [-7.96, -2.56, 16.51], [-6.0, -3.52, 17.77], [-9.69, -1.01, 18.01], [-5.87, 0.4, 18.05], [-4.82, -2.62, 18.92], [-8.64, -4.03, 18.96], [-7.05, -0.5, 19.19], [-7.51, -3.8, 20.45], [-7.88, -0.54, 20.45], [-8.58, -1.95, 20.45], [-5.89, -2.88, 20.45], [-9.01, 0.46, 20.45], [-7.1, -0.53, 21.74], [-8.59, -4.05, 21.98], [-4.77, -2.53, 22.02], [-6.05, 0.49, 22.86], [-9.58, -1.17, 22.91], [-5.7, -3.62, 23.27], [-8.49, -1.11, 24.48], [-6.56, -3.78, 24.52], [-7.27, -5.18, 24.34], [-6.87, -0.17, 24.5], [-7.7, -2.79, 24.59], [-5.68, -3.81, 25.78], [-1.67, 4.68, 25.85], [-5.74, 0.55, 25.82], [-1.6, -0.87, 38.87], [-0.61, 1.14, 39.08], [-1.66, 4.16, 36.74], [-1.6, -0.87, 36.82], [-1.6, -0.87, 34.58], [-4.7, 3.15, 34.58], [-1.69, 4.18, 32.34], [-1.6, -0.88, 32.38], [-1.62, -0.88, 30.15], [-1.66, 4.17, 30.11], [-1.62, 4.2, 27.87], [-1.61, -0.89, 27.93], [-2.65, 2.15, 38.87], [-1.66, 4.16, 39.08], [-0.61, 1.14, 36.74], [-2.65, 2.15, 36.82], [-2.65, 2.15, 34.58], [-3.65, 0.13, 34.58], [-0.58, 1.14, 32.35], [-2.66, 2.14, 32.38], [-2.68, 2.15, 30.17], [-0.63, 1.14, 30.19], [-0.64, 1.23, 28.08], [-2.62, 2.14, 27.93], [-4.64, -1.88, 38.87], [-3.64, 0.13, 39.08], [-4.7, 3.15, 36.74], [-4.64, -1.88, 36.82], [-4.64, -1.88, 34.58], [-5.63, -3.89, 34.58], [-4.72, 3.14, 32.32], [-4.65, -1.88, 32.38], [-4.57, -1.92, 30.16], [-4.67, 3.14, 30.1], [-4.57, 3.09, 27.9], [-4.67, -1.9, 27.97], [-5.69, 1.14, 38.87], [-4.69, 3.15, 39.08], [-3.65, 0.13, 36.74], [-5.69, 1.14, 36.82], [-5.69, 1.14, 34.58], [-6.68, -0.87, 34.58], [-3.63, 0.12, 32.33], [-5.68, 1.13, 32.35], [-5.69, 1.17, 30.13], [-3.65, 0.12, 30.1], [-3.57, 0.0, 27.91], [-5.71, 1.13, 27.75], [-7.67, -2.88, 38.87], [-6.68, -0.87, 39.08], [-5.63, -3.9, 36.74], [-7.67, -2.89, 36.82], [-7.67, -2.89, 34.58], [-0.61, 1.14, 34.58], [-5.63, -3.89, 32.33], [-7.69, -2.87, 32.39], [-7.67, -2.91, 30.2], [-5.63, -3.89, 30.11], [-5.72, -3.82, 27.94], [-7.69, -2.85, 27.88], [-8.72, 0.14, 38.87], [-5.63, -3.89, 39.08], [-6.68, -0.88, 36.74], [-8.73, 0.13, 36.82], [-8.73, 0.13, 34.58], [-1.66, 4.16, 34.58], [-6.69, -0.88, 32.33], [-8.72, 0.13, 32.39], [-8.77, 0.16, 30.18], [-6.69, -0.86, 30.14], [-6.75, -0.89, 28.11], [-8.7, 0.16, 27.99]], "largest_force_eV_per_A": 0.115}, "notes_on_the_results": {"warnings": ["The joined cell has rearranged, moving an atom of O in Ga₃PO₇ by 1.3 Å, and another search could end elsewhere.", "Alone, the slab of Ga₃PO₇ has rearranged, moving an atom of Ga by 1.8 Å. Its bare levels are that slab's, and the work is measured against it.", "The method joins the film to the table's slab again only where under 0.5 J/m² of work is left, so this joined cell is the search's own, and may not be the lowest. A lower one would have a higher work, and could have another line-up and dipole.", "The comparison with measurements had each search's own bare slabs and joined cell, so it doesn't test a work that is found this way."]}, "run_times": ["structure search with the learned potential PET-MAD and D3 (182 atoms): 694 s on 16 vCPUs (AMD EPYC).", "r²SCAN+rVV10 potentials and edges of a bulk crystal in our DFT code (11 atoms): 20 s on 16 vCPUs (AMD EPYC).", "HSE06 band edges of a bulk crystal in our DFT code (11 atoms): 11 s on 16 vCPUs (AMD EPYC).", "r²SCAN+rVV10 relaxation of a slab in our DFT code, 6 runs (72 to 182 atoms): 91 to 3,103 s each on 16 vCPUs (Intel Xeon).", "r²SCAN+rVV10 single point of a slab in our DFT code, 2 runs (182 atoms): 390 to 427 s each on 60 vCPUs (Intel Xeon).", "r²SCAN+rVV10 single point of a slab in our DFT code, 3 runs (72 to 110 atoms): 62 to 273 s each on 16 vCPUs (Intel Xeon).", "r²SCAN+rVV10 single point of the table's slab in our DFT code (110 atoms): 296 s on 16 vCPUs (Intel Xeon).", "HSE06 band edges of Ga₃PO₇, at listed points and over the zone, in our DFT code (11 atoms): 16 s on 16 vCPUs (AMD EPYC)."]}